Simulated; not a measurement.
{"formula": "Pd3AuAl4", "space_group": "R3", "property": "plasma frequency and Fermi velocity", "method": {"name": "r²SCAN", "program": "The DFT code and BoltzTraP2 26.3.1", "known_error": "In our tests on 28 metals, its plasma frequencies missed the measured ones by 13% in the median and were mostly too high, most of all in the magnets Fe and FeSn, at 1.7 and 2.6 times the measured."}, "notes": ["BoltzTraP2 interpolated the bands from 342 irreducible k-points. The sums over the Fermi surface are at 300 K, without spin–orbit coupling. The plasma frequency is Drude's, unscreened. All electrons are taken to have one mean free path λ, which isn't calculated. Correlations that make electrons heavier are left out."], "values": {"plasma_frequency_eV": 4.82, "rms_fermi_velocity_1e5_m_per_s": 8.57, "resistivity_times_mean_free_path_1e-16_ohm_m2": 19.0, "lowest_plasma_frequency_eV": 4.71, "highest_plasma_frequency_eV": 4.88, "resistivity_times_mean_free_path_along_best_axis_1e-16_ohm_m2": 18.7, "resistivity_times_mean_free_path_along_worst_axis_1e-16_ohm_m2": 19.7}, "structure": {"cell": {"a": 6.941, "c": 8.51}, "sites": [["Pd", "9b", 0.0337, 0.7645, 0], ["Au", "3a", 0, 0, 0.5344], ["Al", "3a", 0, 0, 0.2231], ["Al", "9b", 0.0996, 0.3996, 0.4402]], "relaxed_in": "r²SCAN", "starting_structure": "a guess, made by putting other elements into another crystal's structure, and relaxing or resizing it with learned potentials"}, "ground_state": {"method": "r²SCAN", "program": "dft", "energy_above_hull_meV_per_atom": 0, "magnetic_order": "none"}, "notes_on_the_results": {"notes": ["The plasma frequency is 4.88 eV in the ab plane and 4.71 along c, with a root mean square of 4.82. On their own k-mesh, these sums have 0.18 states per eV and atom at the Fermi level.", "The resistivity times λ is 18.7 × 10⁻¹⁶ Ω m² in the ab plane and 19.7 along c, with a harmonic mean of 19.0."]}, "run_times": {"this_property": ["r²SCAN single point with band energies (8 atoms, 432 k-points, bands at 120 k-points): 19 s on 4 vCPUs (AMD EPYC).", "r²SCAN single point with band energies, 2 runs (8 atoms, 432 k-points): 13 s (bands at 320 k-points) and 16 s (bands at 342 k-points) on 16 vCPUs (AMD EPYC).", "BoltzTraP2, band interpolation and Boltzmann transport, 2 runs (8 atoms): 6 s (2 bands, 120 irreducible k-points) and 8 s (3 bands, 342 irreducible k-points) on 4 vCPUs (AMD EPYC).", "Together these used 9.9 vCPU-minutes."]}}